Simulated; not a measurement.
{"formula": "Ba2GeSe5", "space_group": "P2_1/c", "property": "band gap", "method": {"name": "HSE06, without phonons or spin–orbit coupling, but for the values that name the coupling", "program": "dft", "known_error": "In our tests on 150 semiconductors to which it gave 1 to 4 eV, HSE06 missed the measured gap by 0.3 eV on average, and was up to about 1 eV too narrow in ionic ones."}, "notes": ["Coordinates of k are in the reciprocal axes of the conventional cell."], "structure": {"cell": {"a": 9.339, "b": 8.816, "c": 12.459, "beta": 113.45}, "sites": [["Ba", "4e", 0.035, 0.1241, 0.3441], ["Ba", "4e", 0.4244, 0.1349, 0.1748], ["Ge", "4e", 0.339, 0.7044, 0.9839], ["Se", "4e", 0.0599, 0.2418, 0.5998], ["Se", "4e", 0.1539, 0.5867, 0.4517], ["Se", "4e", 0.2707, 0.6294, 0.7884], ["Se", "4e", 0.2854, 0.5165, 0.0966], ["Se", "4e", 0.4158, 0.1854, 0.9082]], "relaxed_in": "r²SCAN+rVV10", "starting_structure": "a guess, made by putting other elements into another crystal's structure, and relaxing or resizing it with learned potentials"}, "values": {"band_gap_eV": 2.08, "gap_type": "direct", "valence_top_at": "zone-boundary point k = (0.5, 0, 0)", "conduction_bottom_at": "zone-boundary point k = (0.5, 0, 0)", "least_direct_gap_eV": 2.08, "band_gap_with_spin_orbit_eV": 2.04}, "ground_state": {"method": "r²SCAN+rVV10", "program": "dft", "energy_above_hull_meV_per_atom": 0, "band_gap_eV": 1.5, "magnetic_order": "none"}, "notes_on_the_results": {"notes": ["The gap with spin–orbit coupling is HSE06's, less the 0.04 eV that the coupling takes from the gap in r²SCAN on this structure."]}, "run_times": {"this_property": ["HSE06 single point with band energies (32 atoms, 8 k-points, bands at 5 k-points): 62 s on 32 vCPUs (AMD EPYC).", "r²SCAN single point (32 atoms, 12 k-points): 25 s on 4 vCPUs (AMD EPYC).", "r²SCAN single point (32 atoms, 48 k-points): 27 s on 16 vCPUs (AMD EPYC).", "r²SCAN single point with band energies, 2 runs (32 atoms, 12 k-points): 29 s (bands at 34 k-points) and 51 s (bands at 60 k-points) on 16 vCPUs (AMD EPYC).", "r²SCAN+SOC single point with band energies (32 atoms, 12 k-points, with a search for the band edges over many further k-points): 89 s on 16 vCPUs (AMD EPYC).", "Together these used 87 vCPU-minutes.", "Of these, the runs added for a study of the band edges with spin–orbit coupling (methods run: r²SCAN, r²SCAN+SOC) used 54 vCPU-minutes.", "A calculation may also rest on runs that weren't added for it."]}}